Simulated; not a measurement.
{"formula": "NaScAt4", "space_group": "P2/m", "property": "relaxed structure and formation energy", "method": {"name": "r²SCAN+rVV10", "program": "our DFT code", "known_error": "On layered crystals in our tests, it missed measured formation enthalpies by 0.08 eV per atom and volumes by 1.9% on average."}, "notes": ["The values with spin–orbit coupling rest on a further run, with no atom moved. All the others leave it out. In our tests on six compounds, our DFT code and VASP differed by 0.01 eV per atom on average in the coupling's effect on the formation energy.", "The hull is built from a list of measured and predicted phases of these elements, in the same method. Most of those were relaxed by a learned potential and then loosely by DFT, which in a few left the potential's cell as it was.", "A label such as At1 counts that element's sites, in the structure's order.", "Nearly all the compounds of At from which the hull is built are copies of like elements' compounds, so a missing competing phase is likelier than usual.", "Spin–orbit coupling, left out unless a result names it, is strong in At. In our r²SCAN tests it raised four astatides' formation energies by 0.2 eV per At atom, lowered KAtF₄'s by as much, and narrowed the astatides' gaps by up to 0.9 eV.", "Astatine has no stable isotope, so this crystal is radioactive.", "The gap in r²SCAN+rVV10 is typically 20 to 30% too narrow, by our tests.", "With spin–orbit coupling a gap in r²SCAN+rVV10 is usually too narrow, so it needn't be nearer the real one than the gap without."], "values": {"formation_energy_eV_per_atom": -1.164, "energy_above_hull_meV_per_atom": 27, "band_gap_eV": 1.5, "gap_is_direct": true, "least_direct_gap_eV": 1.5, "density_g_per_cm3": 6.39, "volume_Å3_per_atom": 39.33, "magnetic_order": "none", "formation_energy_with_spin_orbit_eV_per_atom": -1.032, "band_gap_with_spin_orbit_eV": 0.74, "least_direct_gap_with_spin_orbit_eV": 0.74, "dimensions_of_bonding": 2, "is_polar": false, "nearest_neighbours_Å": {"Sc–At": 2.96, "Na–At": 3.21}, "neighbours": {"Na": "6 At at 3.21 Å [NaAt₆ octahedron, angles 84 to 96°]", "Sc": "6 At (2 at 2.96 and 4 at 3.03 Å) [ScAt₆ octahedron]", "At1": "2 Sc at 3.03 Å and 1 Na at 3.21 Å", "At2": "1 Sc at 2.96 Å and 2 Na at 3.21 Å"}, "lowest_mixture_of_other_formulas": [{"formula": "ScAt3", "space_group": "R-3", "share_of_atoms": 0.667, "formation_energy_eV_per_atom": -1.157, "structure_is_by_analogy": true}, {"formula": "NaAt", "space_group": "Fm-3m", "share_of_atoms": 0.333, "formation_energy_eV_per_atom": -1.26, "structure_is_by_analogy": true}], "energy_above_that_mixture_meV_per_atom": 27}, "structure": {"cell": {"a": 7.007, "b": 4.321, "c": 7.796, "beta": 88.76}, "sites": [["Na", "1a", 0, 0, 0], ["Sc", "1f", 0, 0.5, 0.5], ["At", "2m", 0.2503, 0, 0.65], ["At", "2n", 0.2577, 0.5, 0.1939]], "relaxed_in": "r²SCAN+rVV10", "before_relaxation": {"source": "a guess, made by putting other elements into a known structure and scaling its cell", "space_group": "P2/m", "cell": {"a": 7.044, "b": 4.263, "c": 7.649, "beta": 91.99}, "sites": [["Na", "1a", 0, 0, 0], ["Sc", "1f", 0, 0.5, 0.5], ["At", "2m", 0.2328, 0, 0.6508], ["At", "2n", 0.2163, 0.5, 0.1984]]}}, "notes_on_the_results": {"notes": ["DFT reaches this structure both by itself and after a learned potential has taken the relaxation's first steps. No distortion of lower symmetry was looked for, except any that an order of spins or orbitals brings, so the crystal may be unstable against one.", "The strongest bonds, judged by their lengths, form layers, and the shortest contact between those is At–At at 4.17 Å.", "The formation energy is relative to bcc Na, hcp Sc (ferromagnetic in r²SCAN+rVV10, unlike the real metal; the moments lower that metal by about 40 meV per Sc atom) and solid At₂ (a calculated form, as the solid has never been made).", "Another structure of this formula, one built by analogy with a form of NaScCl₄, in space group Pbcn, lies 18 meV per atom above the crystal.", "No moments survive from a start with parallel spins.", "The band gap is direct, at Γ."]}, "run_times": {"relaxation_and_ground_state": ["The learned potential PET-MAD, first guess at the structure, which DFT may not use (6 atoms): 17 s on 4 vCPUs (Intel Xeon).", "Our DFT code, r²SCAN+rVV10 single point, 3 runs (6 atoms): from 23 s (24 k-points) to 61 s (48 k-points, spin-polarised) on 4 vCPUs (Intel Xeon), summing to 2.4 min.", "Our DFT code, r²SCAN+rVV10 relaxation, unconverged (6 atoms, 48 k-points, 31 steps): 11 min on 4 vCPUs (Intel Xeon).", "Our DFT code, r²SCAN+rVV10 relaxation, 3 runs (6 atoms): from 52 s (48 k-points, 2 steps) to 4.4 min (24 k-points, 15 steps) on 4 vCPUs (Intel Xeon), summing to 8.2 min.", "Our DFT code, r²SCAN+rVV10 relaxation (6 atoms, 168 k-points, 6 steps): 96 s on 16 vCPUs (Intel Xeon).", "Our DFT code, r²SCAN+rVV10 single point with band energies, 2 runs (6 atoms, 48 k-points): 46 s (bands at 94 k-points) and 49 s (bands at 22 k-points) on 4 vCPUs (Intel Xeon).", "Our DFT code, r²SCAN+rVV10+SOC single point with band energies, 2 runs (6 atoms, 24 k-points): 59 s (bands at 13 k-points) and 73 s (with a search for the band edges over many further k-points) on 16 vCPUs.", "Together these used 2.6 vCPU-hours."]}}